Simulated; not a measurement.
{"series": "Thermal ALD from MoBr4 and NH3", "what_changes": "the film or its face", "about": "These values are gathered from the members' own records, and the series may have further members that aren't given here. A pair of members is compared in the methods that have both. The methods disagree on it if two put it in opposite orders, each by more than any stated margin, and it's otherwise too close to tell if one is within that margin. Signs are counted likewise. A percentage is null where the mean size is within the margin. Agreement between methods doesn't show that they're right.", "quantities": [{"quantity": "the lowest temperature at which the precursor by itself goes on depositing its metal, or a carbide, nitride, oxide or phosphide of it, in K", "methods_and_checks": ["Our own mean-field simulations of thermal ALD on one face of the film, every 25 °C from 50 to 650 °C, with rate constants from plane-wave DFT: rev-vdW-DF2's structures and vibrations, and each functional's single points. Doses are 10 Pa of the precursor for 2 s and 100 Pa of each co-reactant for 10 s. optB88-vdW is close kin to rev-vdW-DF2, and RPBE has no dispersion, which can give a molecule a false barrier to landing. The model has only the film's own surface and buries free carbon only where a quantity says so, so it can miss the decomposition that ends a real window. It assumes that by-products never return, so that an uphill cycle can run, that a dose of Si or B limits itself, and that just one layer of a compound film can react in a cycle, and mixes freely. It also assumes that H and a co-reactant's own species don't crowd the precursor's, though in DFT's layers they do. Many windows rest on that, so a note gives rev-vdW-DF2's value with shared crowding where it differs. Each cycle has its own list of steps, whose choice can change a carbon-bearing precursor's growth hundreds of times, and decide whether there is any. A full layer can jam, since a step's products need their whole size in it, which can give a false lack of growth. Growth can be very sensitive to those sizes: making one residue 7% smaller cut one cycle's a hundredfold, and giving fragments that differ only in H their own sizes, in place of one, moved some onsets by over 200 K, in several functionals alike. Growth counts as the film's where it's near its composition, the precursor doesn't go on depositing with its residues, and no one foreign solid stays favoured, with over one atom a nm² of its foreign elements on the face, through all the doses (in unlimited growth, the precursor's) of the last cycle, or of most of the last ones where they swing. One usually is after some dose, so a real film may be impure. Growth doesn't count as self-limited where a longer dose of the precursor, or of a co-reactant with Al or Zn, was found to raise the deposit steeply, to several layers. All four functionals put every checked deposition from a halide, a carbonyl or RuO4 too far uphill, by about half of its enthalpy's mean size, so a lack of growth, or etching, may be false even where they agree. This model missed our pass mark against published processes (70% of each outcome right, and temperatures within 50 K, better than guessing their median and 75% in order). So did an earlier version, whose cases guided its changes. It ran at its own doses, on flat faces, and is fitted to no case, but wasn't built blind to any. Growth counted, self-limited or not, at any temperature that the paper tried, unless one foreign solid stayed favoured. The figures are rev-vdW-DF2's. Its new cases are too few for a pass. Of 6 processes that grew the metal, it grew it in 3, but all of those are just old cases with one more dose. In 6 that grew an oxide or a nitride, it grew no metal, but nothing else either. For 7 precursors, its temperatures of decomposition were a mean 219 K from the published ones (42% of the absolute temperature; +162 K with its sign), or 120 K (23%; +40 K) if their carbon can become graphite, against 85 K for guessing their median. Many of the published ones are only upper bounds, and one is disputed. On the old cases, which are no test of the changes, it grew the metal in 19 of the 24 that did (RPBE in 4, and rev-vdW-DF2 in 2 if every adsorbate crowds every other), and wrongly in 3 of the 11 that didn't. It was off by 78 K (16%; +58 K) in 18 lowest reported temperatures of growth, against 47 K for guessing, and by 267 K (50%; +255 K) in 8 of decomposition, or 126 K (24%; +37 K) with graphite, against 86 K. Temperatures outside 50 to 650 °C count as those ends, and without graphite 9 of the 15 precursors didn't decompose below 650 °C. Most of the processes that grew the metal burn the ligands of Ru, Rh or Ir, and none confirms the model's growth from a chloride, or of a silicide or an aluminide. The model also missed our pass mark on published processes for Co, Cu, Ni, Pt, W and four nitrides, with no silicide or aluminide among them. They were listed beforehand, but the model was then changed after runs on closely related cycles, and a few weren't calculated. In rev-vdW-DF2 it grew the metal in 13 of 15 that did (7 if every adsorbate crowds every other, and 4 in RPBE), though two of those were only a Cu precursor's own decomposition. The count stayed at 13 until more of nitrogen's steps were added, which made it 14, but that came after these results had been seen, so the gain is no test. It grew the metal in just 2 of 12 more that had been set aside as poorer tests. It grew a conducting nitride in 2 of 10 that did, and only from 450 °C. Of 28 that gave an oxide, another nitride or nothing, it wrongly grew the conductor in 11 (4 with that crowding), and nothing in 14. With O₂ or O₃ as the only co-reactant, all 12 processes of Co, Cu, Ni and W really gave oxides, but it gave the metal in 7. It was off by a mean 122 K (23% of the absolute temperature; +89 K with its sign) in 11 lowest reported temperatures of growth, most of all on the nitrides, against 79 K for guessing their median. In 11 temperatures of decomposition, many only bounds and none on Cu or Ni, it was off by 264 K (51%; +264 K), or 135 K (26%; +84 K) with graphite, against 66 K. Those figures count as 650 °C the 2 that didn't grow below that, and the 7 that didn't decompose (1 with graphite)."], "members": [{"member": "Mo(110)", "note": "None up to 923 K in RPBE.", "rev-vdW-DF2": 723.0, "r²SCAN+rVV10": 823.0, "optB88-vdW": 748.0}, {"member": "β-Mo₂N(001)", "note": "None up to 923 K in RPBE. On a nitride the model has only some of the states through which a real cycle may run, and the metal has to lose its halogens and organic ligands before it joins the film. That can decide the outcome, so a lack of growth may be false. Any metal from the precursor by itself grows at this compound face's rates, though it would soon cover the face, so such growth may be false.", "rev-vdW-DF2": 623.0, "r²SCAN+rVV10": 748.0, "optB88-vdW": 648.0}], "agreement": {"margin": 25.0, "all methods": {"on_each_member's_sign": {"agree": 2, "disagree": 0}, "on_each_pair's_order": {"agree": 1, "disagree": 0}}, "r²SCAN+rVV10 against rev-vdW-DF2": {"on_each_member's_sign": {"agree": 2, "disagree": 0}, "on_each_pair's_order": {"agree": 1, "disagree": 0}, "mean_difference": 112.0, "mean_absolute_difference_as_percent_of_the_mean_size": 16.7, "mean_absolute_difference_in_changes_between_members_as_percent_of_their_mean_size": 25.0}, "optB88-vdW against rev-vdW-DF2": {"on_each_member's_sign": {"agree": 2, "disagree": 0}, "on_each_pair's_order": {"agree": 1, "disagree": 0}, "mean_difference": 25.0, "mean_absolute_difference_as_percent_of_the_mean_size": 3.7, "mean_absolute_difference_in_changes_between_members_as_percent_of_their_mean_size": 0.0}}}, {"quantity": "the width of the film's window of self-limited growth up to 400 °C, in K (25 for each temperature in it)", "methods_and_checks": ["Our own mean-field simulations of thermal ALD on one face of the film, every 25 °C from 50 to 650 °C, with rate constants from plane-wave DFT: rev-vdW-DF2's structures and vibrations, and each functional's single points. Doses are 10 Pa of the precursor for 2 s and 100 Pa of each co-reactant for 10 s. optB88-vdW is close kin to rev-vdW-DF2, and RPBE has no dispersion, which can give a molecule a false barrier to landing. The model has only the film's own surface and buries free carbon only where a quantity says so, so it can miss the decomposition that ends a real window. It assumes that by-products never return, so that an uphill cycle can run, that a dose of Si or B limits itself, and that just one layer of a compound film can react in a cycle, and mixes freely. It also assumes that H and a co-reactant's own species don't crowd the precursor's, though in DFT's layers they do. Many windows rest on that, so a note gives rev-vdW-DF2's value with shared crowding where it differs. Each cycle has its own list of steps, whose choice can change a carbon-bearing precursor's growth hundreds of times, and decide whether there is any. A full layer can jam, since a step's products need their whole size in it, which can give a false lack of growth. Growth can be very sensitive to those sizes: making one residue 7% smaller cut one cycle's a hundredfold, and giving fragments that differ only in H their own sizes, in place of one, moved some onsets by over 200 K, in several functionals alike. Growth counts as the film's where it's near its composition, the precursor doesn't go on depositing with its residues, and no one foreign solid stays favoured, with over one atom a nm² of its foreign elements on the face, through all the doses (in unlimited growth, the precursor's) of the last cycle, or of most of the last ones where they swing. One usually is after some dose, so a real film may be impure. Growth doesn't count as self-limited where a longer dose of the precursor, or of a co-reactant with Al or Zn, was found to raise the deposit steeply, to several layers. All four functionals put every checked deposition from a halide, a carbonyl or RuO4 too far uphill, by about half of its enthalpy's mean size, so a lack of growth, or etching, may be false even where they agree. This model missed our pass mark against published processes (70% of each outcome right, and temperatures within 50 K, better than guessing their median and 75% in order). So did an earlier version, whose cases guided its changes. It ran at its own doses, on flat faces, and is fitted to no case, but wasn't built blind to any. Growth counted, self-limited or not, at any temperature that the paper tried, unless one foreign solid stayed favoured. The figures are rev-vdW-DF2's. Its new cases are too few for a pass. Of 6 processes that grew the metal, it grew it in 3, but all of those are just old cases with one more dose. In 6 that grew an oxide or a nitride, it grew no metal, but nothing else either. For 7 precursors, its temperatures of decomposition were a mean 219 K from the published ones (42% of the absolute temperature; +162 K with its sign), or 120 K (23%; +40 K) if their carbon can become graphite, against 85 K for guessing their median. Many of the published ones are only upper bounds, and one is disputed. On the old cases, which are no test of the changes, it grew the metal in 19 of the 24 that did (RPBE in 4, and rev-vdW-DF2 in 2 if every adsorbate crowds every other), and wrongly in 3 of the 11 that didn't. It was off by 78 K (16%; +58 K) in 18 lowest reported temperatures of growth, against 47 K for guessing, and by 267 K (50%; +255 K) in 8 of decomposition, or 126 K (24%; +37 K) with graphite, against 86 K. Temperatures outside 50 to 650 °C count as those ends, and without graphite 9 of the 15 precursors didn't decompose below 650 °C. Most of the processes that grew the metal burn the ligands of Ru, Rh or Ir, and none confirms the model's growth from a chloride, or of a silicide or an aluminide. The model also missed our pass mark on published processes for Co, Cu, Ni, Pt, W and four nitrides, with no silicide or aluminide among them. They were listed beforehand, but the model was then changed after runs on closely related cycles, and a few weren't calculated. In rev-vdW-DF2 it grew the metal in 13 of 15 that did (7 if every adsorbate crowds every other, and 4 in RPBE), though two of those were only a Cu precursor's own decomposition. The count stayed at 13 until more of nitrogen's steps were added, which made it 14, but that came after these results had been seen, so the gain is no test. It grew the metal in just 2 of 12 more that had been set aside as poorer tests. It grew a conducting nitride in 2 of 10 that did, and only from 450 °C. Of 28 that gave an oxide, another nitride or nothing, it wrongly grew the conductor in 11 (4 with that crowding), and nothing in 14. With O₂ or O₃ as the only co-reactant, all 12 processes of Co, Cu, Ni and W really gave oxides, but it gave the metal in 7. It was off by a mean 122 K (23% of the absolute temperature; +89 K with its sign) in 11 lowest reported temperatures of growth, most of all on the nitrides, against 79 K for guessing their median. In 11 temperatures of decomposition, many only bounds and none on Cu or Ni, it was off by 264 K (51%; +264 K), or 135 K (26%; +84 K) with graphite, against 66 K. Those figures count as 650 °C the 2 that didn't grow below that, and the 7 that didn't decompose (1 with graphite)."], "members": [{"member": "Mo(110)", "note": "Up to 400 °C the film is etched as MoBr3 in only some functionals (375 to 400 °C in RPBE), so that may be their error. At 375 °C that gas's vapour pressure is about 1e-4 Pa in rev-vdW-DF2, 1e-6 Pa in r²SCAN+rVV10, 1e-5 Pa in optB88-vdW and 1e7 Pa in RPBE.", "rev-vdW-DF2": 0.0, "r²SCAN+rVV10": 0.0, "optB88-vdW": 0.0, "RPBE": 0.0}, {"member": "β-Mo₂N(001)", "note": "On a nitride the model has only some of the states through which a real cycle may run, and the metal has to lose its halogens and organic ligands before it joins the film. That can decide the outcome, so a lack of growth may be false. In rev-vdW-DF2 a deposit of another composition grows at 375 to 650 °C, which doesn't count as the film. At 375 °C the solids gain 1.0 N for each Mo. Any metal from the precursor by itself grows at this compound face's rates, though it would soon cover the face, so such growth may be false. MoBr3 leaves as fast as its vapour pressure in the model allows at 400 °C in r²SCAN+rVV10. That rate is an upper bound, and the pressure can be several powers of ten off, so any etching, onset or end of growth there is unsure. Growth counts as self-limited at 600 to 625 °C in r²SCAN+rVV10, though it's unlimited at a lower temperature. Only thresholds tell the two apart, so it may still rise in step with the dose. Near or below the simulated amounts of N*, DFT's layers rebuild the face or react, so their saturation is unsure, and a real face may go on reacting.", "rev-vdW-DF2": 0.0, "r²SCAN+rVV10": 0.0, "optB88-vdW": 0.0, "RPBE": 0.0}], "agreement": {"margin": 25.0, "all methods but RPBE": {"on_each_member's_sign": {"agree": 0, "disagree": 0, "too_close_to_tell": 2}, "on_each_pair's_order": {"agree": 0, "disagree": 0, "too_close_to_tell": 1}}, "all methods": {"on_each_member's_sign": {"agree": 0, "disagree": 0, "too_close_to_tell": 2}, "on_each_pair's_order": {"agree": 0, "disagree": 0, "too_close_to_tell": 1}}, "r²SCAN+rVV10 against rev-vdW-DF2": {"on_each_member's_sign": {"agree": 0, "disagree": 0, "too_close_to_tell": 2}, "on_each_pair's_order": {"agree": 0, "disagree": 0, "too_close_to_tell": 1}, "mean_difference": 0.0, "mean_absolute_difference_as_percent_of_the_mean_size": null, "mean_absolute_difference_in_changes_between_members_as_percent_of_their_mean_size": null}, "optB88-vdW against rev-vdW-DF2": {"on_each_member's_sign": {"agree": 0, "disagree": 0, "too_close_to_tell": 2}, "on_each_pair's_order": {"agree": 0, "disagree": 0, "too_close_to_tell": 1}, "mean_difference": 0.0, "mean_absolute_difference_as_percent_of_the_mean_size": null, "mean_absolute_difference_in_changes_between_members_as_percent_of_their_mean_size": null}, "RPBE against rev-vdW-DF2": {"on_each_member's_sign": {"agree": 0, "disagree": 0, "too_close_to_tell": 2}, "on_each_pair's_order": {"agree": 0, "disagree": 0, "too_close_to_tell": 1}, "mean_difference": 0.0, "mean_absolute_difference_as_percent_of_the_mean_size": null, "mean_absolute_difference_in_changes_between_members_as_percent_of_their_mean_size": null}}}]}